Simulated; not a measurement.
{"material": "P2₁2₁2₁ Ag₂GeO₃(011) on F-43m BN(110)", "family": "junctions of semiconductors and insulators", "design": {"substrate": "BN F-43m", "film": "Ag2GeO3", "fit": 1}, "method": "One abrupt interface between two stoichiometric slabs in vacuum, at 0 K, with the film strained to the substrate. Indices are on the axes of each space group's standard setting. Each crystal was relaxed beforehand in r²SCAN+rVV10 in VASP. The learned potential PET-MAD ranked its faces and endings, and with D3 chose the arrangement, and but for magnetic metals and some other magnets set the film's thinning and inner displacements and each slab's far face, which DFT holds as they are. r²SCAN+rVV10 in our DFT code (PAW, 480 eV, dipole correction) relaxed up to 6 Å on each side of the interface, and the same atoms of each slab alone, for up to three pairs of endings. The values are those of the pair with the highest work of separation less the cost of its two cuts, which is the potential's less what the bare slabs gain in DFT. Band edges are those of the unstrained bulk crystals in HSE06, plus any spin–orbit shift from r²SCAN in VASP, lined up by the atoms' potentials in each slab's middle, and followed to the interface along any field there.", "check_against_measurements": {"summary": "The valence offsets were compared with published measurements on 103 pairs, whatever face was measured, and the conduction offsets on 40, many of them derived from measured gaps. They were 0.91 and 0.93 eV off (root mean square). Half of the valence offsets were within 0.38 eV, but 19 missed by over 1 eV, and the worst by 3.9 eV. Sorted afterwards, those with a face that is said to be made neutral by a partly filled plane, or with a warning of a field, did no better than predicting no change, and those with a gap of over 6 eV were about 1.2 eV off. The work and the dipole are unchecked. About a fifth of the library was added after this comparison: most of its magnets, ordered alloys and semimetals, every crystal of over 24 atoms, and those with Pr, Nd or a noble gas.", "properties": {"valence offset": {"bar": "missed, with a mean error in a change of 0.92 eV, against a bar of 0.35 and 1.76 for predicting no change", "least_change_taken_as_resolved": "0.95 eV"}, "conduction offset": {"bar": "missed, with a mean error in a change of 0.70 eV, against a bar of 0.35 and 1.42 for predicting no change", "least_change_taken_as_resolved": "0.95 eV"}}}, "known_limit": "Our DFT code often warns that a k-mesh, which is shifted off Γ, lacks the crystal's symmetry. For 107 bulk crystals with that warning, the HSE06 gaps were within 0.1 eV of VASP's. Its effect on the slabs is untested.", "warnings": ["Nothing tests how far the two crystals would react in time, or whether this interface could be grown. Other faces, endings or oxygen contents can give very different values."], "caution": "Some of these results are doubtful; see the notes after them.", "substrate": {"formula": "BN", "space_group": "F-43m", "lattice_lengths_A": [3.611, 3.611, 3.611], "face": "(110)", "cells_in_the_ending": 1, "outer_planes_before_relaxing": "BN, BN at 1.3 Å, BN at 2.6 Å", "on_the_relaxed_bare_face": "each element's outermost atom lies at a depth of 0.0 Å for N and 0.2 Å for B", "hse06_gap_eV": 5.79, "r2scan_rvv10_gap_without_spin_orbit_coupling_eV": 4.96, "spin_orbit_coupling_included": false, "bare_ionisation_energy_eV": 7.97, "bare_electron_affinity_eV": 2.18}, "film": {"formula": "Ag2GeO3", "space_group": "P2_12_12_1", "lattice_lengths_A": [4.652, 6.931, 10.489], "face": "(011)", "cells_in_the_ending": 1, "outer_planes_before_relaxing": "Ag, Ag at 0.5 Å, O at 1.2 Å, O₂ at 1.6 Å (the cut goes through a plane of Ag₂, and leaves it partly filled, with Ag)", "on_the_relaxed_bare_face": "each element's outermost atom lies at a depth of 0.0 Å for Ag, 0.6 Å for O and 1.8 Å for Ge", "note": "The lattice lengths are the unstrained crystal's, and the bare levels the strained film's.", "hse06_gap_eV": 1.24, "r2scan_rvv10_gap_without_spin_orbit_coupling_eV": 0.4, "spin_orbit_coupling_included": true, "bare_ionisation_energy_eV": 5.35, "bare_electron_affinity_eV": 4.11}, "fit": "1 cell of Ag₂GeO₃(011) on 6 of BN(110), with [100] along [1-1-2], in 55.3 Å² and 228 atoms; the film is strained by −0.5% and −4.9% in the plane and +4.3% along its normal", "values": {"valence_offset_eV": 0.08, "conduction_offset_eV": -4.47, "work_of_separation_J_per_m2": 1.31, "shortest_distance_across_A": 1.51, "interface_dipole_eV": -2.53, "alignment": "between types I and II, as the two valence edges are nearly level"}, "standard_errors": {"work_of_separation_J_per_m2": 0.01, "valence_offset_eV": 0.02, "conduction_offset_eV": 0.02, "interface_dipole_eV": 0.34}, "definitions": {"valence_offset_eV": "The film's valence edge less the substrate's.", "conduction_offset_eV": "The film's conduction edge less the substrate's.", "work_of_separation_J_per_m2": "The energy to part the interface into two relaxed slabs, with the film still strained.", "shortest_distance_across_A": "The shortest distance between an atom of the substrate and one of the film.", "interface_dipole_eV": "How far joining raises the film's levels against the substrate's, from where a common vacuum level puts them.", "standard_errors": "Rough allowances for tied endings, a field in a slab, charge in r²SCAN's bands or a semimetal's gap on the k-mesh. They aren't statistical, and leave out the method's own error."}, "search": ["the learned potential PET-MAD, with D3's dispersion, relaxed 96 placings of 3 pairs of endings, and has a work of separation of 0.81 J/m² for this one", "BN ends, before relaxing and in one cell of its face, in BN, BN at 1.3 Å, BN at 2.6 Å", "Ag₂GeO₃ ends, before relaxing and in one cell of its face, in Ag, Ag at 0.5 Å, O at 1.2 Å, O₂ at 1.6 Å (the cut goes through a plane of Ag₂, and leaves it partly filled, with Ag)", "Ag₂GeO₃ is chiral, and the search may have laid it in either hand"], "other_endings": ["in the same DFT with Ag₂GeO₃ ending in Ag, AgO at 0.6 Å, O₂ at 1.1 Å, Ag at 1.4 Å (the cut goes through a plane of Ag₂, and leaves it partly filled, with Ag), which ranks 0.01 J/m² behind: valence offset +0.04 eV, conduction offset −4.52 eV, dipole −1.86 eV and work of separation 1.34 J/m², with a bare ionisation energy of 6.08 eV for Ag₂GeO₃ and O–B nearest across (its joined cell's furthest atom, of Ag, moved 1.55 Å; less sure, for a field in a slab and a rearranged joined cell)", "in the same DFT with Ag₂GeO₃ ending in another arrangement of the same planes, which ranks 0.61 J/m² behind: valence offset +2.90 eV, conduction offset −1.65 eV, dipole +0.25 eV and work of separation 0.74 J/m², with a bare ionisation energy of 5.32 eV for Ag₂GeO₃ and Ag–N nearest across (its joined cell's furthest atom, of Ag, moved 1.34 Å; less sure, for a rearranged joined cell and the start of a reaction or of mixing)", "another pair of endings ties with the first, in this ranking or in the potential's alone, so its values could have come first"], "bonding": "shortest distance across 1.51 Å (O–B, the film's atom first); contacts within 1.17 times their covalent radii and 0.7 Å of both atoms' shortest: O–B 3.6 per nm² at 1.51–1.53 Å, Ag–N 5.4 per nm² at 2.30–2.49 Å, Ag–B 5.4 per nm² at 2.40–2.53 Å", "structure": {"cell_A": [[2.553, 3.611, 0.0], [-10.212, 7.221, 0.0], [0.0, 0.0, 51.84]], "symbols": "B N B N B N B N B N B N B N B N B N B N B N B N B N B N B N B N B N B N B N B N B N B N B N B N B N B N B N B N B N B N B N B N B N B N B N B N B N B N B N B N B N B N B N B N B N B N B N B N B N B N B N B N B N B N B N B N B N B N B N B N B N B N B N B N B N B N Ag Ag O O O Ag Ge O Ag O Ge O O Ge O Ag O Ge Ag O O O Ag Ag Ag Ag O O O Ag Ge O Ag O Ge O O Ge O Ag O Ge Ag O O O Ag Ag Ag Ag O O O Ag Ge O Ag O Ge O O Ge O Ag O Ge Ag O O O Ag Ag Ag Ag O O O Ag Ge O Ag O Ge O O Ge O Ag O Ge Ag O O O Ag Ag", "substrate_atoms": 132, "positions_from_the_learned_potential_A": [[-7.66, 10.64, 6.96], [-8.94, 6.38, 6.74], [-6.38, 9.02, 7.96], [-7.66, 8.14, 7.98], [-7.66, 7.22, 9.3], [-6.38, 9.93, 9.28], [-6.38, 9.03, 10.55], [-7.66, 8.12, 10.55], [-7.66, 10.83, 11.83], [-6.38, 9.93, 11.83], [-6.38, 9.03, 13.11], [-7.66, 8.12, 13.11], [-7.66, 7.22, 14.38], [-8.94, 6.32, 14.38], [-6.38, 9.03, 15.66], [-7.66, 8.12, 15.66], [-7.66, 7.22, 16.9], [-6.38, 9.93, 16.93], [-6.38, 9.03, 18.24], [-7.65, 8.15, 18.23], [-7.67, 7.05, 19.26], [-8.94, 6.39, 19.47], [-5.11, 7.03, 6.96], [-3.83, 6.38, 6.74], [-3.83, 5.41, 7.96], [-5.11, 4.53, 7.98], [-2.55, 7.22, 9.3], [-3.83, 6.32, 9.28], [-3.83, 5.42, 10.55], [-5.11, 4.51, 10.55], [-5.11, 7.22, 11.83], [-3.83, 6.32, 11.83], [-3.83, 5.42, 13.11], [-5.11, 4.51, 13.11], [-5.11, 3.61, 14.38], [-3.83, 6.32, 14.38], [-3.83, 5.42, 15.66], [-5.11, 4.51, 15.66], [-2.55, 7.22, 16.91], [-3.83, 6.32, 16.94], [-3.83, 5.42, 18.25], [-5.1, 4.54, 18.25], [-2.55, 7.04, 19.27], [-3.82, 6.39, 19.5], [-7.66, 7.03, 6.96], [-6.38, 6.38, 6.74], [-6.38, 5.41, 7.96], [-5.11, 8.14, 7.98], [-5.11, 7.22, 9.3], [-6.38, 6.32, 9.28], [-6.38, 5.42, 10.55], [-5.11, 8.12, 10.55], [-7.66, 7.22, 11.83], [-6.38, 6.32, 11.83], [-6.38, 5.42, 13.11], [-5.11, 8.12, 13.11], [-5.11, 7.22, 14.38], [-6.38, 6.32, 14.38], [-6.38, 5.42, 15.66], [-5.11, 8.12, 15.66], [-5.11, 7.22, 16.92], [-6.38, 6.32, 16.94], [-6.38, 5.41, 18.23], [-5.11, 8.14, 18.24], [-5.1, 7.07, 19.33], [-6.39, 6.37, 19.51], [-2.55, 7.03, 6.96], [-3.83, 2.76, 6.74], [-1.28, 5.41, 7.96], [-2.55, 4.53, 7.98], [-2.55, 3.61, 9.3], [-1.28, 6.32, 9.28], [-1.28, 5.42, 10.55], [-2.55, 4.51, 10.55], [-2.55, 7.22, 11.83], [-1.28, 6.32, 11.83], [-1.28, 5.42, 13.11], [-2.55, 4.51, 13.11], [-2.55, 3.61, 14.38], [-3.83, 2.71, 14.38], [-1.28, 5.42, 15.66], [-2.55, 4.51, 15.66], [-2.56, 3.61, 16.91], [-3.83, 2.71, 16.94], [-1.27, 5.42, 18.24], [-2.55, 4.54, 18.25], [-2.56, 3.44, 19.27], [-3.82, 2.78, 19.49], [-0.0, 3.42, 6.96], [1.28, 2.76, 6.74], [-8.94, 9.02, 7.96], [-0.0, 0.92, 7.98], [-7.66, 10.83, 9.3], [1.28, 2.71, 9.28], [1.28, 1.81, 10.55], [0.0, 0.9, 10.55], [0.0, 3.61, 11.83], [1.28, 2.71, 11.83], [1.28, 1.81, 13.11], [0.0, 0.9, 13.11], [2.55, 3.61, 14.38], [1.28, 2.71, 14.38], [1.28, 1.81, 15.66], [0.0, 0.9, 15.66], [-7.66, 10.83, 16.91], [1.28, 2.7, 16.92], [-8.94, 9.02, 18.22], [-0.0, 0.92, 18.22], [-7.67, 10.65, 19.26], [1.28, 2.74, 19.45], [-2.55, 3.42, 6.96], [-1.28, 2.76, 6.74], [-1.28, 1.8, 7.96], [-0.0, 4.53, 7.98], [0.0, 3.61, 9.3], [-1.28, 2.71, 9.28], [-1.28, 1.81, 10.55], [0.0, 4.51, 10.55], [-2.55, 3.61, 11.83], [-1.28, 2.71, 11.83], [-1.28, 1.81, 13.11], [0.0, 4.51, 13.11], [0.0, 3.61, 14.38], [-1.28, 2.71, 14.38], [-1.28, 1.81, 15.66], [0.0, 4.51, 15.66], [0.0, 3.61, 16.9], [-1.28, 2.71, 16.93], [-1.27, 1.8, 18.2], [0.0, 4.54, 18.23], [0.02, 3.44, 19.27], [-1.27, 2.76, 19.46], [-1.69, 4.29, 45.1], [-5.27, 6.89, 44.83], [0.33, 4.78, 44.49], [-3.52, 3.67, 44.18], [-6.47, 5.12, 44.37], [0.86, 2.87, 43.68], [-2.78, 2.34, 43.31], [-6.31, 8.59, 43.15], [-3.86, 5.45, 42.94], [-9.04, 8.2, 42.79], [-7.14, 5.09, 42.76], [-1.4, 2.7, 42.27], [-1.45, 5.44, 42.11], [-7.53, 8.11, 41.96], [-4.03, 7.33, 41.8], [-0.41, 0.42, 41.38], [-7.02, 6.42, 41.6], [-1.36, 4.0, 41.06], [-4.69, 3.93, 40.72], [-7.49, 8.96, 40.45], [0.19, 3.9, 40.28], [-2.68, 4.01, 39.95], [-5.09, 6.61, 39.85], [0.62, 2.05, 39.24], [-5.79, 9.27, 39.23], [-2.17, 1.88, 38.71], [-2.91, 6.93, 38.5], [-6.48, 5.92, 38.15], [-9.21, 7.58, 37.99], [-2.28, 5.04, 37.76], [-5.86, 4.51, 37.32], [0.92, 3.51, 37.07], [-6.98, 7.81, 37.0], [-1.83, 3.13, 36.83], [0.06, 0.09, 36.57], [-4.45, 4.91, 36.32], [-4.53, 7.66, 36.1], [-0.36, 3.1, 35.89], [-7.09, 9.57, 35.59], [-3.51, 2.63, 35.44], [0.03, 1.44, 35.4], [-4.42, 6.2, 35.09], [-7.69, 6.16, 34.69], [-0.4, 4.03, 34.44], [-2.87, 6.1, 34.28], [-5.7, 6.16, 33.93], [-8.14, 8.8, 33.72], [-2.48, 4.24, 33.21], [1.32, 4.25, 33.2], [-5.27, 4.07, 32.67], [-6.01, 9.12, 32.46], [-9.58, 8.11, 32.12], [-2.1, 2.55, 31.96], [-5.39, 7.23, 31.72], [-8.97, 6.71, 31.29], [-2.19, 5.7, 31.04], [0.13, 2.78, 30.96], [-4.93, 5.32, 30.8], [-3.04, 2.29, 30.53], [-7.55, 7.11, 30.29], [-7.64, 9.85, 30.07], [-3.46, 5.3, 29.85], [0.02, 4.55, 29.56], [-6.62, 4.83, 29.41], [-3.07, 3.63, 29.36], [-7.52, 8.4, 29.05], [-0.58, 1.14, 28.65], [-3.5, 6.23, 28.4], [-5.98, 8.3, 28.25], [-8.81, 8.35, 27.9], [-1.03, 3.77, 27.69], [-5.59, 6.44, 27.18], [-1.79, 6.44, 27.16], [-8.4, 6.26, 26.54], [1.15, 4.05, 26.48], [-2.46, 3.12, 26.16], [-5.28, 4.71, 25.93], [-8.52, 9.38, 25.62], [-1.86, 1.68, 25.37], [-5.35, 7.88, 25.0], [-3.06, 4.97, 24.92], [-8.07, 7.51, 24.62], [-6.19, 4.43, 24.48], [-0.51, 2.06, 24.29], [-0.63, 4.85, 24.28], [-6.56, 7.46, 23.73], [-3.21, 6.69, 23.49], [-7.21, 10.47, 23.28], [-6.19, 5.77, 23.32], [-0.54, 3.46, 23.17], [-3.86, 3.35, 22.65], [-6.45, 8.38, 22.3], [0.99, 3.33, 22.37], [-1.87, 3.61, 22.09], [-4.55, 8.59, 21.23], [-1.36, 1.36, 21.1]], "relaxed_positions_A": [[-7.66, 10.64, 6.96], [-8.94, 6.38, 6.74], [-6.38, 9.02, 7.96], [-7.66, 8.14, 7.98], [-7.66, 7.22, 9.3], [-6.38, 9.93, 9.28], [-6.38, 9.03, 10.55], [-7.66, 8.12, 10.55], [-7.66, 10.83, 11.83], [-6.38, 9.93, 11.83], [-6.38, 9.03, 13.11], [-7.66, 8.12, 13.11], [-7.66, 7.22, 14.38], [-8.94, 6.32, 14.38], [-6.38, 9.03, 15.66], [-7.66, 8.12, 15.66], [-7.66, 7.21, 16.9], [-6.38, 9.93, 16.93], [-6.37, 9.01, 18.2], [-7.65, 8.14, 18.22], [-7.64, 7.06, 19.24], [-8.9, 6.36, 19.47], [-5.11, 7.03, 6.96], [-3.83, 6.38, 6.74], [-3.83, 5.41, 7.96], [-5.11, 4.53, 7.98], [-2.55, 7.22, 9.3], [-3.83, 6.32, 9.28], [-3.83, 5.42, 10.55], [-5.11, 4.51, 10.55], [-5.11, 7.22, 11.83], [-3.83, 6.32, 11.83], [-3.83, 5.42, 13.11], [-5.11, 4.51, 13.11], [-5.11, 3.61, 14.38], [-3.83, 6.32, 14.38], [-3.83, 5.42, 15.66], [-5.11, 4.51, 15.66], [-2.54, 7.2, 16.91], [-3.83, 6.31, 16.93], [-3.82, 5.38, 18.25], [-5.11, 4.52, 18.23], [-2.56, 7.02, 19.26], [-3.86, 6.38, 19.47], [-7.66, 7.03, 6.96], [-6.38, 6.38, 6.74], [-6.38, 5.41, 7.96], [-5.11, 8.14, 7.98], [-5.11, 7.22, 9.3], [-6.38, 6.32, 9.28], [-6.38, 5.42, 10.55], [-5.11, 8.12, 10.55], [-7.66, 7.22, 11.83], [-6.38, 6.32, 11.83], [-6.38, 5.42, 13.11], [-5.11, 8.12, 13.11], [-5.11, 7.22, 14.38], [-6.38, 6.32, 14.38], [-6.38, 5.42, 15.66], [-5.11, 8.12, 15.66], [-5.09, 7.2, 16.9], [-6.38, 6.31, 16.93], [-6.37, 5.39, 18.23], [-5.1, 8.14, 18.21], [-5.1, 7.06, 19.27], [-6.39, 6.37, 19.48], [-2.55, 7.03, 6.96], [-3.83, 2.76, 6.74], [-1.28, 5.41, 7.96], [-2.55, 4.53, 7.98], [-2.55, 3.61, 9.3], [-1.28, 6.32, 9.28], [-1.28, 5.42, 10.55], [-2.55, 4.51, 10.55], [-2.55, 7.22, 11.83], [-1.28, 6.32, 11.83], [-1.28, 5.42, 13.11], [-2.55, 4.51, 13.11], [-2.55, 3.61, 14.38], [-3.83, 2.71, 14.38], [-1.28, 5.42, 15.66], [-2.55, 4.51, 15.66], [-2.55, 3.61, 16.96], [-3.83, 2.7, 16.93], [-1.29, 5.39, 18.27], [-2.56, 4.5, 18.25], [-2.58, 3.51, 19.57], [-3.87, 2.72, 19.47], [-0.0, 3.42, 6.96], [1.28, 2.76, 6.74], [-8.94, 9.02, 7.96], [-0.0, 0.92, 7.98], [-7.66, 10.83, 9.3], [1.28, 2.71, 9.28], [1.28, 1.81, 10.55], [0.0, 0.9, 10.55], [0.0, 3.61, 11.83], [1.28, 2.71, 11.83], [1.28, 1.81, 13.11], [0.0, 0.9, 13.11], [2.55, 3.61, 14.38], [1.28, 2.71, 14.38], [1.28, 1.81, 15.66], [0.0, 0.9, 15.66], [-7.67, 10.83, 16.92], [1.28, 2.71, 16.93], [-8.94, 9.03, 18.23], [0.01, 0.91, 18.23], [-7.66, 10.66, 19.29], [1.31, 2.72, 19.45], [-2.55, 3.42, 6.96], [-1.28, 2.76, 6.74], [-1.28, 1.8, 7.96], [-0.0, 4.53, 7.98], [0.0, 3.61, 9.3], [-1.28, 2.71, 9.28], [-1.28, 1.81, 10.55], [0.0, 4.51, 10.55], [-2.55, 3.61, 11.83], [-1.28, 2.71, 11.83], [-1.28, 1.81, 13.11], [0.0, 4.51, 13.11], [0.0, 3.61, 14.38], [-1.28, 2.71, 14.38], [-1.28, 1.81, 15.66], [0.0, 4.51, 15.66], [-0.01, 3.62, 16.96], [-1.27, 2.71, 16.94], [-1.29, 1.83, 18.27], [0.01, 4.53, 18.25], [0.03, 3.57, 19.53], [-1.25, 2.74, 19.48], [-2.56, 4.43, 44.42], [-6.14, 7.03, 44.14], [-0.55, 4.92, 43.8], [-4.39, 3.8, 43.49], [-7.34, 5.26, 43.69], [-0.02, 3.01, 42.99], [-3.66, 2.47, 42.63], [-7.19, 8.73, 42.46], [-4.74, 5.59, 42.26], [-9.92, 8.34, 42.1], [-8.02, 5.23, 42.07], [-2.27, 2.84, 41.58], [-2.33, 5.58, 41.42], [-8.41, 8.25, 41.27], [-4.91, 7.47, 41.11], [-1.28, 0.56, 40.69], [-7.9, 6.56, 40.91], [-2.24, 4.14, 40.37], [-5.56, 4.07, 40.03], [-8.37, 9.1, 39.76], [-0.69, 4.04, 39.59], [-3.55, 4.15, 39.26], [-5.96, 6.75, 39.16], [-0.26, 2.19, 38.56], [-6.67, 9.41, 38.54], [-3.05, 2.02, 38.02], [-3.79, 7.07, 37.81], [-7.35, 6.06, 37.46], [-10.09, 7.72, 37.3], [-3.16, 5.17, 37.07], [-6.74, 4.65, 36.64], [0.04, 3.65, 36.38], [-7.85, 7.95, 36.31], [-2.71, 3.27, 36.14], [-0.81, 0.23, 35.88], [-5.32, 5.05, 35.63], [-5.41, 7.8, 35.42], [-1.23, 3.24, 35.2], [-7.96, 9.71, 34.9], [-4.39, 2.77, 34.75], [-0.85, 1.58, 34.71], [-5.3, 6.34, 34.4], [-8.56, 6.3, 34.0], [-1.27, 4.17, 33.75], [-3.75, 6.24, 33.59], [-6.58, 6.3, 33.25], [-9.01, 8.94, 33.03], [-3.36, 4.38, 32.52], [0.44, 4.39, 32.51], [-6.15, 4.21, 31.98], [-6.89, 9.26, 31.78], [-10.46, 8.25, 31.43], [-2.98, 2.69, 31.27], [-6.26, 7.37, 31.04], [-9.84, 6.85, 30.6], [-3.06, 5.84, 30.35], [-0.75, 2.92, 30.27], [-5.81, 5.46, 30.11], [-3.92, 2.43, 29.84], [-8.43, 7.25, 29.6], [-8.51, 9.99, 29.38], [-4.34, 5.44, 29.17], [-0.85, 4.69, 28.87], [-7.49, 4.97, 28.72], [-3.95, 3.77, 28.67], [-8.4, 8.53, 28.36], [-1.46, 1.28, 27.96], [-4.38, 6.37, 27.72], [-6.85, 8.44, 27.56], [-9.68, 8.49, 27.21], [-1.9, 3.91, 27.0], [-6.46, 6.58, 26.49], [-2.66, 6.58, 26.47], [-9.36, 6.4, 26.01], [0.74, 4.74, 24.85], [-3.27, 3.57, 25.26], [-6.07, 4.86, 25.23], [-9.93, 9.95, 25.55], [-2.58, 2.46, 24.07], [-6.26, 8.11, 24.5], [-3.89, 5.41, 24.09], [-9.11, 7.93, 24.49], [-7.15, 4.73, 23.89], [-1.26, 3.08, 23.04], [-1.37, 5.78, 22.93], [-7.71, 7.8, 23.48], [-4.18, 7.15, 22.68], [-8.45, 10.7, 23.22], [-7.32, 6.18, 22.88], [-1.3, 4.4, 21.82], [-4.88, 4.31, 21.6], [-7.89, 8.84, 22.11], [0.16, 4.26, 20.89], [-2.73, 4.26, 20.86], [-5.73, 8.47, 21.1], [0.1, 1.51, 21.18]], "largest_force_eV_per_A": 0.103}, "notes_on_the_results": {"warnings": ["The slab of Ag₂GeO₃ carries a field, by which its levels are put 0.15 eV lower at the interface than in its middle. The values are less sure for that.", "Ag₂GeO₃'s bare levels, and so the dipole, are those of its partly filled plane, and may be far from a real surface's. So may the line-up, where the crystals hardly bond.", "The joined cell has next to no gap in r²SCAN, so the offsets depend on how the states there are filled.", "The joined cell has rearranged, moving an atom of Ag in Ag₂GeO₃ by 2.6 Å, and another search could end elsewhere.", "Alone, the slab of Ag₂GeO₃ has rearranged, moving an atom of Ag by 1.3 Å. Its bare levels are that slab's, and the work is measured against it.", "Relaxation hadn't settled in the joined cell (0.10 eV/Å)."]}, "run_times": ["structure search with the learned potential PET-MAD and D3 (228 atoms): 1,624 s on 16 vCPUs (AMD EPYC).", "r²SCAN+rVV10 potentials and edges of a bulk crystal in our DFT code, 2 runs (2 to 24 atoms): 5 to 10 s each on 16 vCPUs (AMD EPYC).", "HSE06 band edges of a bulk crystal in our DFT code (2 atoms): 6 s on 16 vCPUs (AMD EPYC).", "HSE06 band edges of a bulk crystal in our DFT code (24 atoms): 21 s on 60 vCPUs (AMD EPYC).", "r²SCAN+rVV10 relaxation of a slab in our DFT code, 10 runs (96 to 228 atoms): 182 to 2,925 s each on 16 vCPUs (Intel Xeon).", "r²SCAN+rVV10 single point of a slab in our DFT code, 7 runs (96 to 228 atoms): 29 to 582 s each on 16 vCPUs (AMD EPYC, Intel Xeon)."]}